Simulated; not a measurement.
{"formula": "Sr13Al6Ge8O", "space_group": "C2/m", "property": "plasma frequency and Fermi velocity", "method": {"name": "r²SCAN", "program": "The DFT code and BoltzTraP2 26.3.1", "known_error": "In our tests on 28 metals, its plasma frequencies missed the measured ones by 13% in the median and were mostly too high, most of all in the magnets Fe and FeSn, at 1.7 and 2.6 times the measured."}, "notes": ["BoltzTraP2 interpolated the bands from 214 irreducible k-points. The sums over the Fermi surface are at 300 K, without spin–orbit coupling. The plasma frequency is Drude's, unscreened. All electrons are taken to have one mean free path λ, which isn't calculated. Correlations that make electrons heavier are left out."], "caution": "Some of these results are doubtful; see the notes after them.", "structure": {"cell": {"a": 22.933, "b": 4.846, "c": 17.627, "beta": 125.3}, "sites": [["Sr", "2a", 0, 0, 0], ["Sr", "4i", 0.3059, 0, 0.3524], ["Sr", "4i", 0.3062, 0, 0.1088], ["Sr", "4i", 0.3157, 0, 0.6096], ["Sr", "4i", 0.3476, 0, 0.8845], ["Sr", "4i", 0.4974, 0, 0.1397], ["Sr", "4i", 0.4984, 0, 0.3793], ["Al", "4i", 0.0654, 0, 0.3081], ["Al", "4i", 0.0687, 0, 0.5519], ["Al", "4i", 0.0722, 0, 0.7952], ["Ge", "4i", 0.1308, 0, 0.2328], ["Ge", "4i", 0.1332, 0, 0.9671], ["Ge", "4i", 0.14, 0, 0.4841], ["Ge", "4i", 0.1459, 0, 0.7297], ["O", "2b", 0, 0.5, 0]], "relaxed_in": "r²SCAN", "starting_structure": "a guess, made by putting other elements into another crystal's structure, and relaxing or resizing it with learned potentials"}, "values": {"plasma_frequency_eV": 1.55, "rms_fermi_velocity_1e5_m_per_s": 3.29, "resistivity_times_mean_free_path_1e-16_ohm_m2": 75.3, "lowest_plasma_frequency_eV": 0.32, "highest_plasma_frequency_eV": 2.49, "resistivity_times_mean_free_path_along_best_axis_1e-16_ohm_m2": 31.6, "resistivity_times_mean_free_path_along_worst_axis_1e-16_ohm_m2": null}, "ground_state": {"method": "r²SCAN", "program": "dft", "energy_above_hull_meV_per_atom": 0, "magnetic_order": "none"}, "notes_on_the_results": {"notes": ["The plasma frequency is 2.49 eV along b, 0.93 at 2° from c and 0.32 at 2° from the normal to the bc plane, with a root mean square of 1.55. On their own k-mesh, these sums have 0.24 states per eV and atom at the Fermi level.", "The resistivity times λ is 31.6 × 10⁻¹⁶ Ω m² along b, 137 at 2° from c and 1200 at 2° from the normal to the bc plane, with a harmonic mean of 75.3. A product of over 999 isn't given as a value, since it is only rough, and the k-mesh's noise can make it far too low."]}, "run_times": {"this_property": ["r²SCAN single point with band energies, 5 runs (28 atoms, 81 k-points): from 29 s (bands at 34 k-points) to 1.8 min (bands at 320 k-points) on 16 vCPUs, summing to 6.3 min.", "BoltzTraP2, band interpolation and Boltzmann transport, 3 runs (28 atoms, 7 bands): from 3 s (34 irreducible k-points) to 3 s (214 irreducible k-points) on 4 vCPUs (AMD EPYC), summing to 9 s.", "Together these used 1.7 vCPU-hours."]}}